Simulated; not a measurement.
{"title": "Ordered monolayers of R–COOH (R = benzyl) on bare Cu(111)", "method": "Plane-wave PAW DFT in VASP 6.6.1, at 0 K with no vibrations. rev-vdW-DF2 relaxed the structures, and r²SCAN+rVV10, optB88-vdW and BEEF-vdW are single points on those. The three vdW-DFs use VASP's recommended PAW datasets at 500 eV, and r²SCAN+rVV10 harder ones at 600 eV. The single points have real-space projectors, a dipole correction and on a metal a finer mesh of k-points than the relaxations. Smearing is Gaussian, of 0.15 eV on a metal and otherwise 0.03, and energies are extrapolated to none. At each density, rigid molecules with extended chains were packed from random starts, the learned potential PET-MAD-S with D3 relaxed and varied the best of those, and DFT relaxed the lowest few. The free molecule is the lowest of up to four conformers, with its chain extended.", "known_errors": "This kind of calculation missed our marks against measured monolayers, each of which was compared at its measured density, or else at the one with the lowest energy per molecule. For 33 layers the change of work function was off by 0.5 to 0.6 eV (69 to 87%, by the functional), mostly too negative, which is about as poor as guessing one value. Only 8 of those were measured from a clean face, and there rev-vdW-DF2 was off by 0.4 eV (56%). The tilts of 22 were off by 23° (109%), mostly too large. The thicknesses of 13 were off by 18%, and the densities of 18 by 19%, both mostly too small. The energies are unchecked. A second, harder search of 55 random layers found a packing over 0.1 eV lower for 3 of them, by up to 0.3 eV (16%). It moved their changes of work function, which depend strongly on the packing, by about 0.14 eV (12%) on average, and by up to 1.6 eV. Finer k-points moved 16 layers' energies by at most 0.02 eV (0.3% on average). The layer is a perfect crystal with at most three molecules in its cell, on a flat face. So small a cell can space the heads unevenly, which overstates a layer's crowding. A real layer has disordered chains, domains and pinholes, and may rebuild the face, as thiolates do on Cu, Ag and Au by binding adatoms. The search started from the stated form of the head, with acidic protons free to move, so another form may be lower. No barrier to forming the layer, or to its falling apart, was calculated. The energies leave out the entropy that a gas loses on binding, and any solvent, so they don't by themselves say which density forms. ", "face": {"name": "bare Cu(111)", "made": "The slab was cut from the bulk crystal, with 4 atomic layers. The lowest 2 are held at the bulk's places. It keeps the lattice constants of r²SCAN+rVV10, and was relaxed again in each layer's own cell."}, "molecule": {"formula": "C₈H₈O₂", "smiles": "OC(=O)Cc1ccccc1", "R": "benzyl"}, "equation": "R–COOH → RCOO* + ½ H₂", "notation": "* marks what is on the face, and a negative energy is downhill from the clean face and the gas. A tilt is from the face's normal, and the thickness runs from the clean face's highest atom to each molecule's highest, both other than H, and is averaged over the cell's molecules. The change of work function is that of the vacuum level over the face, against that under the slab.", "layers": [{"molecules_per_nm²": 5.21, "area_per_molecule_Å²": 19.2, "molecules_in_the_cell": 2, "k_points": "7×7", "energy_of_the_equation_per_molecule_eV": {"rev-vdW-DF2": -0.66, "r²SCAN+rVV10": -0.95, "optB88-vdW": -0.94, "BEEF-vdW": -0.03}, "energy_per_area_in_rev-vdW-DF2_eV_per_nm²": -3.4, "change_of_work_function_eV": {"rev-vdW-DF2": -0.82, "r²SCAN+rVV10": -0.87, "optB88-vdW": -0.75, "BEEF-vdW": -0.64}, "work_function_of_the_clean_slab_eV": {"rev-vdW-DF2": 5.08, "r²SCAN+rVV10": 4.97, "optB88-vdW": 5.09, "BEEF-vdW": 4.99}, "tilt_of_each_tail_degrees": [39, 44], "thickness_Å": 7.5, "each_molecule's_bonds_to_the_face_Å": ["O–Cu 1.97, O–Cu 2.07", "O–Cu 1.98, O–Cu 2.01"], "packings_relaxed_with_the_potential": 80, "DFT's_other_packings_above_it_eV_per_molecule": [0.0, 0.03]}, {"molecules_per_nm²": 4.55, "area_per_molecule_Å²": 22.0, "molecules_in_the_cell": 2, "k_points": "5×8", "energy_of_the_equation_per_molecule_eV": {"rev-vdW-DF2": -1.02, "r²SCAN+rVV10": -1.27, "optB88-vdW": -1.3, "BEEF-vdW": -0.61}, "energy_per_area_in_rev-vdW-DF2_eV_per_nm²": -4.6, "change_of_work_function_eV": {"rev-vdW-DF2": -0.82, "r²SCAN+rVV10": -0.87, "optB88-vdW": -0.76, "BEEF-vdW": -0.64}, "work_function_of_the_clean_slab_eV": {"rev-vdW-DF2": 5.07, "r²SCAN+rVV10": 4.96, "optB88-vdW": 5.09, "BEEF-vdW": 4.99}, "tilt_of_each_tail_degrees": [42, 46], "thickness_Å": 7.4, "each_molecule's_bonds_to_the_face_Å": ["O–Cu 1.99, O–Cu 2.01", "O–Cu 1.98, O–Cu 2.03"], "packings_relaxed_with_the_potential": 80, "DFT's_other_packings_above_it_eV_per_molecule": [0.01, 0.07]}, {"molecules_per_nm²": 3.64, "area_per_molecule_Å²": 27.4, "molecules_in_the_cell": 1, "k_points": "7×10", "energy_of_the_equation_per_molecule_eV": {"rev-vdW-DF2": -0.97, "r²SCAN+rVV10": -1.24, "optB88-vdW": -1.23, "BEEF-vdW": -0.57}, "energy_per_area_in_rev-vdW-DF2_eV_per_nm²": -3.5, "change_of_work_function_eV": {"rev-vdW-DF2": -0.65, "r²SCAN+rVV10": -0.69, "optB88-vdW": -0.61, "BEEF-vdW": -0.49}, "work_function_of_the_clean_slab_eV": {"rev-vdW-DF2": 5.07, "r²SCAN+rVV10": 4.95, "optB88-vdW": 5.08, "BEEF-vdW": 4.99}, "tilt_of_each_tail_degrees": [57], "thickness_Å": 6.7, "each_molecule's_bonds_to_the_face_Å": ["O–Cu 2.00, O–Cu 2.00"], "packings_relaxed_with_the_potential": 64, "DFT's_other_packings_above_it_eV_per_molecule": [0.0, 0.07]}], "between_the_densities": {"molecules_per_nm²_with_the_lowest_energy_per_molecule": {"rev-vdW-DF2": 4.55, "r²SCAN+rVV10": 4.55, "optB88-vdW": 4.55, "BEEF-vdW": 4.55}, "one_density_is_within_0.05_eV_of_the_lowest_in_every_method": true, "energy_of_each_added_molecule_eV": {"from 3.64 to 4.55 per nm²": {"rev-vdW-DF2": -1.2, "r²SCAN+rVV10": -1.4, "optB88-vdW": -1.6, "BEEF-vdW": -0.8}, "from 4.55 to 5.21 per nm²": {"rev-vdW-DF2": 1.8, "r²SCAN+rVV10": 1.3, "optB88-vdW": 1.6, "BEEF-vdW": 4.0}}, "note": "An added molecule's energy is a small difference between two layers, which magnifies their errors several times."}, "structure_of_one_layer": {"molecules_per_nm²": 4.55, "cell_Å": [[0.0, 8.721, 0.0], [-5.035, 0.0, 0.0], [0.0, 0.0, 36.0]], "atoms_Å": ["Cu -2.52 5.81 1.00 held", "Cu -1.26 5.09 3.06 held", "Cu 0.01 4.35 5.12", "Cu -3.81 3.63 7.27", "Cu -2.52 1.45 1.00 held", "Cu -1.26 0.73 3.06 held", "Cu 0.01 -0.02 5.13", "Cu -3.81 7.99 7.29", "Cu -1.26 3.63 1.00 held", "Cu 0.00 2.91 3.06 held", "Cu -3.76 2.18 5.18", "Cu -2.51 1.44 7.31", "Cu 0.00 5.81 1.00 held", "Cu -3.78 5.09 3.06 held", "Cu -2.53 4.37 5.15", "Cu -1.26 3.61 7.12", "Cu -1.26 7.99 1.00 held", "Cu 0.00 7.27 3.06 held", "Cu -3.76 6.55 5.19", "Cu -2.50 5.80 7.32", "Cu 0.00 1.45 1.00 held", "Cu -3.78 0.73 3.06 held", "Cu -2.53 0.00 5.15", "Cu -1.26 7.97 7.13", "Cu -3.78 3.63 1.00 held", "Cu -2.52 2.91 3.06 held", "Cu -1.27 2.16 5.13", "Cu -0.01 1.44 7.16", "Cu -3.78 7.99 1.00 held", "Cu -2.52 7.27 3.06 held", "Cu -1.27 6.52 5.14", "Cu -0.01 5.80 7.16", "O -2.18 1.03 9.25", "C -2.83 0.08 9.83", "O -3.75 -0.62 9.28", "C -2.43 -0.29 11.24", "C -3.20 0.43 12.33", "C -2.77 0.25 13.66", "C -3.45 0.86 14.71", "C -4.57 1.66 14.46", "C -5.00 1.83 13.14", "C -4.32 1.22 12.08", "H -1.35 -0.08 11.36", "H -2.56 -1.38 11.34", "H -1.90 -0.37 13.86", "H -3.10 0.72 15.74", "H -5.11 2.15 15.27", "H -5.88 2.45 12.94", "H -4.66 1.38 11.06", "O -2.21 5.39 9.28", "C -2.86 4.43 9.82", "O -3.79 3.77 9.24", "C -2.48 3.90 11.19", "C -1.76 4.76 12.19", "C -2.18 4.70 13.52", "C -1.50 5.39 14.53", "C -0.38 6.16 14.20", "C 0.05 6.22 12.87", "C -0.63 5.52 11.87", "H -1.86 3.01 10.93", "H -3.39 3.48 11.63", "H -3.06 4.10 13.78", "H -1.85 5.33 15.56", "H 0.17 6.70 14.97", "H 0.92 6.81 12.62", "H -0.29 5.59 10.83"]}, "run_times": ["rev-vdW-DF2 relaxation of a molecule in VASP, with the learned potential PET-MAD-S choosing the steps, 2 runs (18 atoms): 328 to 359 s each on 32 vCPUs (AMD EPYC).", "single points of a molecule in VASP, in rev-vdW-DF2, optB88-vdW, BEEF-vdW (18 atoms): 261 s on 32 vCPUs (Intel Xeon).", "single points of a molecule in VASP, in r²SCAN+rVV10 (18 atoms): 386 s on 32 vCPUs (AMD EPYC).", "rev-vdW-DF2 relaxation of a molecule in VASP, with the learned potential PET-MAD-S choosing the steps (2 atoms): 160 s on 8 vCPUs (AMD EPYC).", "single points of a molecule in VASP, in rev-vdW-DF2, optB88-vdW, BEEF-vdW (2 atoms): 206 s on 8 vCPUs (AMD EPYC).", "single points of a molecule in VASP, in r²SCAN+rVV10 (2 atoms): 183 s on 8 vCPUs (AMD EPYC).", "search over packings with the learned potential PET-MAD-S and D3, 2 runs (62 to 66 atoms): 302 to 386 s each on 32 vCPUs (Intel Xeon).", "rev-vdW-DF2 relaxation in VASP, with the learned potential PET-MAD-S choosing the steps, 6 runs (62 to 66 atoms): 1,327 to 2,498 s each on 32 vCPUs (AMD EPYC, Intel Xeon).", "rev-vdW-DF2 relaxation in VASP, with the learned potential PET-MAD-S choosing the steps, 12 runs (20 to 37 atoms): 441 to 1,685 s each on 16 vCPUs (AMD EPYC, Intel Xeon).", "single points in VASP, in rev-vdW-DF2, optB88-vdW, BEEF-vdW, 5 runs (62 to 66 atoms): 1,930 to 4,382 s each on 32 vCPUs (AMD EPYC).", "single points in VASP, in rev-vdW-DF2, optB88-vdW, BEEF-vdW, 7 runs (20 to 37 atoms): 1,740 to 4,266 s each on 16 vCPUs (AMD EPYC, Intel Xeon).", "single points in VASP, in r²SCAN+rVV10, 6 runs (20 to 66 atoms): 846 to 2,740 s each on 32 vCPUs (AMD EPYC, Intel Xeon).", "single points in VASP, in rev-vdW-DF2, with spin, 2 runs (62 to 66 atoms): 973 to 1,029 s each on 32 vCPUs (AMD EPYC).", "search over packings with the learned potential PET-MAD-S and D3 (37 atoms): 264 s on 16 vCPUs (AMD EPYC).", "single points in VASP, in rev-vdW-DF2, with spin (37 atoms): 659 s on 16 vCPUs (AMD EPYC)."]}